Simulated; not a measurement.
{"formula": "GeTa3(PO4)6", "space_group": "R3", "property": "Bader charges", "method": {"name": "r²SCAN, with Bader's analysis of the density", "program": "our DFT code", "known_error": "In our tests on over 100 crystals, our DFT code's and VASP's mean charges of an element differed by 0.01 e in the median, and by about 0.3 e at most, in perchlorates, where our DFT code's match a calculation with all the electrons."}, "notes": ["Sites are numbered by element in the order of the structure's list, and are given only where an element's atoms differ by 0.05 e or more.", "A Bader charge is not an oxidation state: in a salt it's usually smaller, and in an alloy it also counts how the atoms share the space.", "Our own script averages the atoms' charges, and gives any maximum of the density on a bond between two like atoms of a non-metal or metalloid to those atoms.", "The values leave out spin–orbit coupling.", "The remaining notes are on the crystal's structure and ground state.", "The magnetic orders were compared without spin–orbit coupling, which is strong on Ta, and can change which is lowest.", "r²SCAN can choose the wrong magnetic order, or give one to a crystal that really has none."], "caution": "The crystal's structure or ground state is in some doubt; see the notes after the results.", "values": {"mean_charges_e": {"Ge": 2.75, "Ta": 3.05, "P": 3.93, "O": -1.48}, "charges_of_unlike_sites_e": {"Ta1": 3.17, "Ta2": 3.1, "Ta3": 2.89, "O1": -1.45, "O2": -1.48, "O3": -1.48, "O4": -1.51, "O5": -1.45, "O6": -1.49, "O7": -1.47, "O8": -1.49}, "mean_basin_volumes_Å3": {"Ge": 5.7, "Ta": 9.4, "P": 2.7, "O": 16.1}}, "structure": {"cell": {"a": 8.588, "c": 21.866}, "sites": [["Ge", "3a", 0, 0, -0.0011], ["Ta", "3a", 0, 0, 0.2154], ["Ta", "3a", 0, 0, 0.4975], ["Ta", "3a", 0, 0, 0.712], ["P", "9b", 0.0097, 0.7293, 0.1015], ["P", "9b", 0.0154, 0.2994, 0.6067], ["O", "9b", -0.0057, 0.1881, 0.2636], ["O", "9b", 0.0286, 0.2033, 0.5491], ["O", "9b", 0.049, 0.8307, 0.76], ["O", "9b", 0.0605, 0.8574, 0.0473], ["O", "9b", 0.1646, 0.6918, 0.1106], ["O", "9b", 0.1595, 0.4557, 0.328], ["O", "9b", 0.1561, 0.6746, 0.8274], ["O", "9b", 0.1942, 0.4711, 0.6146]], "relaxed_in": "r²SCAN", "starting_structure": "a guess, made by putting other elements into another crystal's structure, and relaxing or resizing it with learned potentials"}, "ground_state": {"method": "r²SCAN", "program": "our DFT code", "energy_above_hull_meV_per_atom": 7, "magnetic_order": "ferromagnetic"}, "notes_on_the_results": {"notes": ["The basins leave out 6% of the cell, where the density is under 0.001 electrons per bohr³.", "The remaining notes are on the crystal's structure and ground state.", "Without a U, the gap in r²SCAN of a compound with moments on an open d shell can be several times too narrow."]}, "run_times": {"this_property": ["Our DFT code, r²SCAN single point with Bader charges (34 atoms, 98 k-points, spin-polarised): 80 s on 16 vCPUs (AMD EPYC)."]}}